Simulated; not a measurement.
{"title": "Ordered monolayers of R–PO(OH)₂ (R = benzyl) on bare Cu₂O(111)", "method": "Plane-wave PAW DFT in VASP 6.6.1, at 0 K with no vibrations. rev-vdW-DF2 relaxed the structures, and r²SCAN+rVV10, optB88-vdW and BEEF-vdW are single points on those. The three vdW-DFs use VASP's recommended PAW datasets at 500 eV, and r²SCAN+rVV10 harder ones at 600 eV. The single points have real-space projectors, a dipole correction and on a metal a finer mesh of k-points than the relaxations. Smearing is Gaussian, of 0.15 eV on a metal and otherwise 0.03, and energies are extrapolated to none. At each density, rigid molecules with extended chains were packed from random starts, the learned potential PET-MAD-S with D3 relaxed and varied the best of those, and DFT relaxed the lowest few. The free molecule is the lowest of up to four conformers, with its chain extended. A second search on the potential began from the lowest arrangements of the heads and their protons that it had found with ethyl tails.", "known_errors": "This kind of calculation missed our marks against measured monolayers, each of which was compared at its measured density, or else at the one with the lowest energy per molecule. For 33 layers the change of work function was off by 0.5 to 0.6 eV (69 to 87%, by the functional), mostly too negative, which is about as poor as guessing one value. Only 8 of those were measured from a clean face, and there rev-vdW-DF2 was off by 0.4 eV (56%). The tilts of 22 were off by 23° (109%), mostly too large. The thicknesses of 13 were off by 18%, and the densities of 18 by 19%, both mostly too small. The energies are unchecked. A second, harder search of 55 random layers found a packing over 0.1 eV lower for 3 of them, by up to 0.3 eV (16%). It moved their changes of work function, which depend strongly on the packing, by about 0.14 eV (12%) on average, and by up to 1.6 eV. Finer k-points moved 16 layers' energies by at most 0.02 eV (0.3% on average). The layer is a perfect crystal with at most three molecules in its cell, on a flat face. So small a cell can space the heads unevenly, which overstates a layer's crowding. A real layer has disordered chains, domains and pinholes, and may rebuild the face, as thiolates do on Cu, Ag and Au by binding adatoms. The search started from the stated form of the head, with acidic protons free to move, so another form may be lower. No barrier to forming the layer, or to its falling apart, was calculated. The energies leave out the entropy that a gas loses on binding, and any solvent, so they don't by themselves say which density forms. ", "face": {"name": "bare Cu₂O(111)", "made": "The slab was cut from the bulk crystal, with 4 trilayers, of which the lowest 2 are held. Its back is bare and relaxed. It keeps the lattice constants of r²SCAN+rVV10, and was relaxed again in each layer's own cell.", "reference": "In some cells the clean face takes another form, which in rev-vdW-DF2 lowers its energy by 0.13 eV per nm², and changes its work function by -0.13 eV. The energies and changes of work function all count from that form, whose gain per area and vacuum level are from runs in one such cell.", "caveat": "This is the stoichiometric face, whose singly bonded Cu have sunk sideways, 1.6 Å from their sites, and move easily. A face without them may be more stable, and wasn't tried."}, "molecule": {"formula": "C₇H₉O₃P", "smiles": "OP(=O)(O)Cc1ccccc1", "R": "benzyl"}, "equation": "R–PO(OH)₂ → RPO₃H* + H*", "notation": "* marks what is on the face, and a negative energy is downhill from the clean face and the gas. The H* is on one of the face's anions. A tilt is from the face's normal, and the thickness runs from the clean face's highest atom to each molecule's highest, both other than H, and is averaged over the cell's molecules. The change of work function is that of the vacuum level over the face, against that under the slab. It leaves out band bending.", "layers": [{"molecules_per_nm²": 4.84, "area_per_molecule_Å²": 20.7, "molecules_in_the_cell": 3, "k_points": "2×3", "energy_of_the_equation_per_molecule_eV": {"rev-vdW-DF2": -2.18, "r²SCAN+rVV10": -2.39, "optB88-vdW": -2.49, "BEEF-vdW": -1.52}, "energy_per_area_in_rev-vdW-DF2_eV_per_nm²": -10.6, "change_of_work_function_eV": {"rev-vdW-DF2": -0.95, "r²SCAN+rVV10": -0.94, "optB88-vdW": -0.95, "BEEF-vdW": -0.83}, "tilt_of_each_tail_degrees": [28, 29, 21], "thickness_Å": 7.8, "each_molecule's_bonds_to_the_face_Å": ["none", "O–Cu 1.86", "O–Cu 1.90"], "packings_relaxed_with_the_potential": 480, "DFT's_other_packings_above_it_eV_per_molecule": [0.07, 0.08, 0.09], "notes_on_the_results": {"doubts": ["Not every molecule has a bond to the face, going by distances.", "Protons moved as it relaxed. In each cell the molecules have given 2 to the face, where by the equation they give 3. The values are of the relaxed structure.", "One of the face's Cu has moved by 1.0 Å under the layer, and the values include that change of the face."]}}, {"molecules_per_nm²": 3.23, "area_per_molecule_Å²": 31.0, "molecules_in_the_cell": 1, "k_points": "3×3", "energy_of_the_equation_per_molecule_eV": {"rev-vdW-DF2": -2.53, "r²SCAN+rVV10": -2.75, "optB88-vdW": -2.8, "BEEF-vdW": -2.07}, "energy_per_area_in_rev-vdW-DF2_eV_per_nm²": -8.2, "change_of_work_function_eV": {"rev-vdW-DF2": -0.89, "r²SCAN+rVV10": -0.9, "optB88-vdW": -0.89, "BEEF-vdW": -0.76}, "tilt_of_each_tail_degrees": [26], "thickness_Å": 6.5, "each_molecule's_bonds_to_the_face_Å": ["O–Cu 1.86"], "packings_relaxed_with_the_potential": 239, "DFT's_other_packings_above_it_eV_per_molecule": [0.11, 0.22], "notes_on_the_results": {"doubts": ["One of the face's Cu has moved by 1.4 Å under the layer, and the values include that change of the face."]}}], "between_the_densities": {"molecules_per_nm²_with_the_lowest_energy_per_molecule": {"rev-vdW-DF2": 3.23, "r²SCAN+rVV10": 3.23, "optB88-vdW": 3.23, "BEEF-vdW": 3.23}, "one_density_is_within_0.05_eV_of_the_lowest_in_every_method": true, "energy_of_each_added_molecule_eV": {"from 3.23 to 4.84 per nm²": {"rev-vdW-DF2": -1.5, "r²SCAN+rVV10": -1.7, "optB88-vdW": -1.9, "BEEF-vdW": -0.4}}, "note": "An added molecule's energy is a small difference between two layers, which magnifies their errors several times."}, "structure_of_one_layer": {"molecules_per_nm²": 3.23, "cell_Å": [[2.991, -5.181, 0.0], [2.991, 5.181, 0.0], [0.0, 0.0, 36.0]], "atoms_Å": ["O 3.50 1.74 1.00 held", "Cu 0.98 -0.50 2.22 held", "Cu 2.12 2.66 1.72 held", "Cu 1.95 -2.58 1.63 held", "Cu 3.38 0.08 1.69 held", "O 3.50 -1.71 2.11 held", "O 2.84 -4.79 3.47 held", "Cu 3.04 -1.50 3.91 held", "Cu 4.33 1.22 4.16 held", "Cu 1.33 1.23 4.21 held", "Cu 2.77 3.87 4.25 held", "O 2.84 2.11 4.84 held", "O 2.77 -1.36 5.79", "Cu 2.80 2.08 6.67", "Cu 1.29 -0.50 6.54", "Cu 4.26 -0.51 6.56", "Cu 2.78 -3.07 6.57", "O 5.76 0.37 7.27", "O 2.76 2.06 8.51", "Cu 2.86 5.43 9.13", "Cu 4.22 -2.23 9.02", "Cu 4.32 2.94 8.95", "Cu 2.78 0.26 8.90", "O 2.76 -1.39 9.77", "O 2.84 -5.10 10.98", "P 3.86 -5.03 12.12", "O 5.04 -6.01 12.01", "O 3.11 -5.27 13.50", "C 4.43 -3.32 12.34", "C 5.07 -3.09 13.68", "C 6.34 -3.62 13.97", "C 6.90 -3.44 15.23", "C 6.21 -2.73 16.22", "C 4.95 -2.19 15.94", "C 4.38 -2.37 14.67", "H 2.78 -6.19 13.67", "H 3.55 -2.67 12.21", "H 5.13 -3.12 11.51", "H 6.88 -4.17 13.20", "H 7.89 -3.86 15.44", "H 6.66 -2.59 17.21", "H 4.41 -1.62 16.69", "H 3.40 -1.95 14.44", "H 2.48 -1.16 10.85"]}, "run_times": ["rev-vdW-DF2 relaxation of a molecule in VASP, with the learned potential PET-MAD-S choosing the steps, 4 runs (20 atoms): 367 to 584 s each on 32 vCPUs (AMD EPYC).", "single points of a molecule in VASP, in rev-vdW-DF2, optB88-vdW, BEEF-vdW (20 atoms): 721 s on 32 vCPUs (AMD EPYC).", "single points of a molecule in VASP, in r²SCAN+rVV10 (20 atoms): 303 s on 32 vCPUs (AMD EPYC).", "search over packings with the learned potential PET-MAD-S and D3, 11 runs (87 to 108 atoms): 800 to 2,378 s each on 32 vCPUs (AMD EPYC, Intel Xeon).", "rev-vdW-DF2 relaxation in VASP, with the learned potential PET-MAD-S choosing the steps, 4 runs (108 atoms): 1,058 to 1,517 s each on 32 vCPUs (AMD EPYC).", "rev-vdW-DF2 relaxation in VASP, with the learned potential PET-MAD-S choosing the steps, 7 runs (24 to 48 atoms): 680 to 4,913 s each on 16 vCPUs (AMD EPYC, Intel Xeon).", "single points in VASP, in rev-vdW-DF2, optB88-vdW, BEEF-vdW (108 atoms): 936 s on 32 vCPUs (AMD EPYC).", "single points in VASP, in r²SCAN+rVV10, 4 runs (24 to 108 atoms): 270 to 1,023 s each on 32 vCPUs (AMD EPYC, Intel Xeon).", "single points in VASP, in rev-vdW-DF2, with spin (108 atoms): 973 s on 32 vCPUs (AMD EPYC).", "single points in VASP, in rev-vdW-DF2, optB88-vdW, BEEF-vdW, 3 runs (24 to 48 atoms): 670 to 1,394 s each on 16 vCPUs (AMD EPYC).", "search over packings with the learned potential PET-MAD-S and D3, 11 runs (37 to 44 atoms): 210 to 348 s each on 16 vCPUs (AMD EPYC, Intel Xeon).", "single points in VASP, in rev-vdW-DF2, with spin (44 atoms): 468 s on 16 vCPUs (AMD EPYC)."]}